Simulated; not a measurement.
{"property": "nucleation of a metal on a surface: a small cluster, flat against heaped", "metal": "Re", "atoms": 4, "substrate": "Rh(111)", "series": ["Re clusters on Rh(111), by the number of atoms", "Clusters of 4 atoms on Rh(111), by the metal", "Clusters of 4 Re atoms, by the substrate"], "slab": "The slab was cut from the bulk crystal, and its lowest 32 atoms are held. Its cell has 64 atoms.", "method": "Plane-wave PAW DFT, with a dipole correction, a 3×3 k-mesh and 0.15 eV of Gaussian smearing, from which the energies are extrapolated to none. PBEsol (cutoff 420 eV) chose the structures. r²SCAN+rVV10 (450 eV) and RPBE (420 eV) relaxed those again wherever they give a value, with no wider search. Each of these has its own lattice constant. In the DFT code each final energy had a search for lower electronic states with collinear spins, which doesn't try every magnetic order. There is no spin–orbit, zero-point or thermal term, and no vibrations were calculated. The free atom is in each method's lowest state, which needn't be the real atom's.", "search": "The learned potentials PET-MAD-S v1.6.0 and PET-OMat-S v1.0.0 (with D3) relaxed 200 random, grown and altered starts, and any that split or came within 4.3 Å of its periodic image was dropped. PBEsol at 420 eV on a 2×2 k-mesh shifted off Γ began to relax 13 of their low structures, and went on with 7, of which 2 had the full settings. A potential also chose some of the relaxations' steps, but every structure here ends on DFT's own forces (at most 0.06 eV/Å, or 0.08 in the other relaxed methods).", "definitions": "A cluster is heaped if an atom sits on top of others, or stands over 1.2 Å above one and clearly further from the slab, so an upright one counts. Any other is called flat, and can be tilted, puckered or even three-dimensional. Either may be a saddle. One under which a bond of the slab has parted counts apart, as reacted. Reactions, alloying and defects weren't searched for. But for their difference, the energies are of the lower of flat and heaped, and a positive binding is a gain.", "known_errors": "This method missed our own marks against measurements. In r²SCAN+rVV10, dimers' binding on metals had a median error of 47% (0.09 eV; always guessing the measured median gives 34%), too strong in 6 of 14, with the right sign in 10 of 11 changes over 0.1 eV. Lone atoms' binding, nearly all on metals, had a median error of 26% (0.53 eV; always guessing the measured median gives 15%), too strong in 21 of 26, with the right sign in 48 of 62 changes over 0.1 eV. Whether the flat cluster of six is the lower gave the observed wetting in 50 of 59 pairs, and wrongly said 'wets' in 9 and 'does not wet' in 0, while guessing that metals alone are wetted gets 50. No nitride, silica or passivated face was among these. A search of twice the effort from another seed, on 25 random pairs of this sort, ended over 0.1 eV lower for 8 of 129 structures and as much higher for 1 (by at most 1.2 eV, or 11% of that one's binding against free atoms). It found 6 forms that the first hadn't, and missed 3. With a denser mesh (and a metal one layer thicker) or a wider sheet, the binding per atom of 12 clusters of four against free atoms moved by at most 0.09 eV (2%). Heaped less flat moved by at most 0.11 eV (10% of its mean size), but for one case whose new search missed the lowest heap, by 2.0 eV.", "doubts": ["Some of these results are doubtful; see the notes after them."], "energies_eV": {"heaped less flat, for the whole cluster (positive if flat is lower)": {"PBEsol": 1.19, "r²SCAN+rVV10": 1.22, "RPBE": 0.84}, "binding per atom, against lone adatoms": {"PBEsol": 1.02, "r²SCAN+rVV10": 1.05, "RPBE": 0.9}, "binding of the last atom, against a lone adatom": {"PBEsol": 1.42, "r²SCAN+rVV10": 1.51, "RPBE": 1.26}, "energy per atom over the bulk metal": {"PBEsol": 1.68, "r²SCAN+rVV10": 1.71, "RPBE": 1.55}, "binding per atom, against free atoms": {"PBEsol": 7.11, "r²SCAN+rVV10": 6.25, "RPBE": 5.49}, "binding against two clusters, of 2 and 2 atoms": {"PBEsol": 2.33, "r²SCAN+rVV10": 2.38, "RPBE": 2.03}}, "agreement_on_the_sign": {"heaped less flat, for the whole cluster (positive if flat is lower)": "all 3 methods agree", "binding per atom, against lone adatoms": "all 3 methods agree"}, "structures_in_PBEsol": {"surface_cell_ang": [[10.69, 0.0], [5.35, 9.26]], "flat": {"shape": "planar", "raised_atoms": 0, "distances_between_neighbours_ang": [2.39, 2.39, 2.47, 2.47, 2.69], "each_atom's_nearest_in_the_slab_ang": ["Rh 2.45, Rh 2.52, Rh 2.58", "Rh 2.50, Rh 2.59, Rh 2.59", "Rh 2.45, Rh 2.52, Rh 2.58", "Rh 2.46, Rh 2.46, Rh 2.68"], "heights_over_the_clean_slab's_highest_atom_but_H_ang": [1.97, 2.06, 1.97, 2.03], "largest_move_of_a_slab_atom_but_H_ang": 0.14, "bader_charge_e": 0.95, "atoms'_Hirshfeld_moments_muB": [0.0, 0.0, 0.0, 0.0], "moment_of_the_cell_muB": 0.0, "work_function_eV": 4.48, "binding_within_the_cluster_lifted_off_and_frozen_eV": 13.56, "binding_of_that_frozen_cluster_to_the_slab_eV": 14.87, "distance_to_its_periodic_image_ang": 7.5, "atoms_from_its_middle_ang": ["Re -0.69 1.15 -0.04", "Re -1.73 -1.00 0.05", "Re 0.65 -1.17 -0.04", "Re 1.77 1.02 0.03"], "nearest_slab_atoms_ang": ["Rh -1.99 2.04 -1.91", "Rh 0.77 -2.75 -1.91", "Rh 0.76 2.06 -1.97", "Rh 2.16 -0.37 -1.97", "Rh -0.58 -0.33 -2.07", "Rh -3.28 -0.32 -1.91", "Rh -1.92 -2.68 -1.91", "Rh 3.42 1.97 -1.87"]}, "heaped": {"shape": "three-dimensional", "raised_atoms": 1, "distances_between_neighbours_ang": [2.4, 2.4, 2.4, 2.62, 2.62, 2.62], "each_atom's_nearest_in_the_slab_ang": ["Rh 2.44, Rh 2.44, Rh 2.51", "Rh 2.44, Rh 2.44, Rh 2.51", "Rh 3.87", "Rh 2.44, Rh 2.44, Rh 2.51"], "heights_over_the_clean_slab's_highest_atom_but_H_ang": [1.91, 1.91, 3.77, 1.91], "largest_move_of_a_slab_atom_but_H_ang": 0.14, "bader_charge_e": 0.94, "atoms'_Hirshfeld_moments_muB": [0.0, 0.0, 0.0, 0.0], "moment_of_the_cell_muB": 0.0, "work_function_eV": 4.3, "binding_within_the_cluster_lifted_off_and_frozen_eV": 13.14, "binding_of_that_frozen_cluster_to_the_slab_eV": 14.1, "distance_to_its_periodic_image_ang": 8.1, "atoms_from_its_middle_ang": ["Re 0.00 1.51 -0.47", "Re -1.31 -0.76 -0.46", "Re 0.00 0.00 1.39", "Re 1.31 -0.76 -0.46"], "nearest_slab_atoms_ang": ["Rh -1.41 2.36 -2.27", "Rh -2.75 0.04 -2.27", "Rh 1.34 -2.40 -2.27", "Rh -1.34 -2.40 -2.27", "Rh 1.41 2.36 -2.27", "Rh 2.75 0.04 -2.27", "Rh 0.00 0.00 -2.47"]}}, "lone_adatom": {"binding_against_the_free_atom_eV": {"PBEsol": 6.09, "r²SCAN+rVV10": 5.2, "RPBE": 4.6}, "in_PBEsol": {"each_atom's_nearest_in_the_slab_ang": ["Rh 2.28, Rh 2.28, Rh 2.28"], "heights_over_the_clean_slab's_highest_atom_but_H_ang": [1.62], "largest_move_of_a_slab_atom_but_H_ang": 0.19, "bader_charge_e": 0.41, "atoms'_Hirshfeld_moments_muB": [0.0], "moment_of_the_cell_muB": 0.0, "work_function_eV": 4.69}}, "free_atom's_unpaired_electrons": {"PBEsol": 5.0, "r²SCAN+rVV10": 5.0, "RPBE": 5.0}, "bulk_metal_cohesive_energy_eV": {"PBEsol": 8.79, "r²SCAN+rVV10": 7.96, "RPBE": 7.04}, "clean_slab_in_PBEsol": {"work_function_eV": 5.29}, "other_runs": "Those of the lone adatom, the clean slab and the other references are in this pair's record of two atoms, and each smaller cluster's in its own.", "notes_on_the_results": {"doubts": ["The clean slab is magnetic in r²SCAN+rVV10, which may be an artefact, and the energies there include whatever of that magnetism the metal quenches."]}, "run_times": ["search for a cluster's structures on the learned potential PET-MAD-S v1.6.0 (68 atoms): 384 s on 8 vCPUs (AMD EPYC).", "search for a cluster's structures on the learned potential PET-OMat-S v1.0.0 (68 atoms): 300 s on 8 vCPUs (AMD EPYC).", "PBEsol points of a first look at a cluster (first steps chosen on PET-MAD-S v1.6.0, corrected to them), in the DFT code, 8 runs (68 atoms): 19 to 37 s each on one H100.", "PBEsol points of a first look at a cluster (first steps chosen on PET-OMat-S v1.0.0, corrected to them), in the DFT code, 5 runs (68 atoms): 17 to 27 s each on one H100.", "PBEsol points that relax a cluster (first steps chosen on PET-MAD-S v1.6.0, corrected to them), in the DFT code, 2 runs (68 atoms): 20 to 24 s each on one H100.", "PBEsol points that relax a cluster (first steps chosen on PET-OMat-S v1.0.0, corrected to them), in the DFT code, 3 runs (68 atoms): 15 to 27 s each on one H100.", "PBEsol points that relax a cluster, with the search for lower states (first steps chosen on PET-OMat-S v1.0.0, corrected to them), in the DFT code (68 atoms): 29 s on one H100.", "PBEsol points that relax a cluster, with the search for lower states (first steps chosen on PET-MAD-S v1.6.0, corrected to them), in the DFT code (68 atoms): 27 s on one H100.", "r²SCAN+rVV10 points that relax a cluster, with the search for lower states (first steps chosen on PET-OMat-S v1.0.0, corrected to them), in the DFT code (68 atoms): 48 s on one H100.", "RPBE points that relax a cluster, with the search for lower states (first steps chosen on PET-OMat-S v1.0.0, corrected to them), in the DFT code (68 atoms): 38 s on one H100.", "PBEsol single points of a cluster lifted off its slab, with the search for lower states, in the DFT code, 2 runs (4 atoms): 14 s each on one H100.", "r²SCAN+rVV10 points that relax a cluster, with the search for lower states (first steps chosen on PET-MAD-S v1.6.0, corrected to them), in the DFT code (68 atoms): 43 s on one H100.", "RPBE points that relax a cluster, with the search for lower states (first steps chosen on PET-MAD-S v1.6.0, corrected to them), in the DFT code (68 atoms): 36 s on one H100."]}